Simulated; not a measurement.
{"material": "Pm-3m LaCd(100) on P3₁21 Te(10-10)", "family": "metals on semiconductors and insulators", "design": {"substrate": "Te", "film": "LaCd", "fit": 1}, "method": "Our DFT code. r²SCAN+rVV10 with PAW at 480 eV and a dipole correction, on two stoichiometric slabs that meet at one interface, in vacuum. A metal's slab is about 12 Å thick, and another's about 18 to 22 Å, or less in the densest crystals. The learned potential PET-MAD, with D3, thins the strained film, relaxes each slab's far face, and searches the placings of a few stored endings. It moves a magnetic metal, and some other magnets, only as a whole, and those thin as a usual metal does. For up to three pairs of endings, DFT then relaxes up to 6 Å on each side of the interface, with the rest of the film rigid, and the same atoms of each slab alone. The values are those of the pair with the highest work of separation less the cost of its two cuts, which is the potential's less what the bare slabs gain in DFT. Band edges are the unstrained bulk crystals' in HSE06, plus spin–orbit shifts from r²SCAN in VASP where an element is as heavy as Cu (in a magnet, only with Se, Br, Te or I). They are lined up by the atoms' potentials in each slab's middle, and followed to the interface along any field there. Where a metal's carriers enter r²SCAN's own bands, they are read just behind the relaxed atoms. The crystals were relaxed once beforehand in VASP's r²SCAN+rVV10, and PET-MAD ranked their faces.", "check_against_measurements": {"summary": "The barriers were compared with published measurements on 249 pairs, whatever face was measured and with a pair's two barriers related by its measured gap, and were 0.45 eV off for electrons and 0.53 for holes (root mean square), with the largest misses on wide gaps. Their differences between two substrates under one metal beat predicting none, though for electrons only narrowly without the gaps of over 5 eV, but those between two metals on one substrate didn't: they were 0.44 eV off against 0.38, though 70% of those measured at 0.2 eV or more had the right sign. The works were compared with those of 62 pairs, mostly from liquid drops on ceramics or glass and then raised by 28% (the median by which the solid metals' calculated surface energies exceed their liquids' measured surface tensions), and were 0.76 J/m² too high on average, most of all on nitrides, SiC and diamond, and their differences were worse than predicting none (1.04 against 0.54 J/m²). The dipole is unchecked. Where two metals' barriers were calculated to differ by 0.65 eV or more, the measured difference was typically a third of that, so a ranking of metals is the calculation's, and may not hold in real contacts. The 25 electron barriers that were calculated at 0.6 eV or less, with 1.5 eV or more for holes, were 0.5 eV too low on average. About a fifth of the library was added after this comparison: most of its magnets, ordered alloys and semimetals, every crystal of over 24 atoms, and those with Pr, Nd or a noble gas. Eleven electron barriers with those metals, seven of them Cr's, were then 0.77 eV off, or 0.43 without Cr on BN, which was 2.2 eV too low. Three more were stopped unfinished.", "properties": {"electron barrier": {"bar": "missed, with an error in a change of substrate of 0.63 eV, against a bar of 0.40 and 1.31 for predicting no change", "least_change_taken_as_resolved": "0.65 eV"}, "hole barrier": {"bar": "missed, with an error in a change of substrate of 0.80 eV, against a bar of 0.40 and 1.71 for predicting no change", "least_change_taken_as_resolved": "0.8 eV"}}, "failed": {"a barrier's change between two metals on one substrate": "an error of 0.44 eV, against a bar of 0.40 and 0.38 for predicting no change", "work of separation": "an error in a change of 1.04 J/m², against a bar of 0.45 and 0.54 for predicting no change"}}, "known_limit": "Against measurements of liquid metals on crystals with a gap, this method's works of separation did worse than predicting no change. They are those of ideal, clean faces, and can be many times the measured ones, above all on diamond, SiC and nitrides.", "no_result": "In the learned potential PET-MAD the two crystals' atoms mix at once, so the search found no abrupt interface.", "run_times": ["r²SCAN+rVV10 potentials and edges of a bulk crystal in our DFT code (3 atoms): 4 s on 16 vCPUs (AMD EPYC).", "HSE06 band edges of a bulk crystal in our DFT code (3 atoms): 7 s on 16 vCPUs (AMD EPYC)."]}